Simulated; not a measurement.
{"material": "amorphous Ge₃₇Te₆₃", "family": "chalcogenide glasses", "design": {"Ge": 37, "As": 0, "Sb": 0, "Si": 0, "Ga": 0, "chalcogens": {"Te": 100}}, "nominal_atomic_percent": {"Ge": 37, "Te": 63.0}, "method": "One small cell of this glass, which a learned potential quenched from the melt. r²SCAN-D3 in the DFT code relaxed the atoms without spin, in a cell whose volume the potential had set, and HSE06 was run on the result. A gap lies between a cell's highest filled and lowest empty levels at Γ. The gap without tail states leaves about four orbitals per hundred atoms out of each band. The formation energy is from the elements' crystals, with no correction. The quench is many orders of magnitude faster than any real melt's, and the glass has no hydrogen or pores, so a deposited film may be denser or lighter. This composition may crystallise or unmix when it is really melted. In tests r²SCAN-D3 lowered the potential's resting cells by 20 to 75 meV/atom, so the potential's structures are approximate.", "check_against_measurements": "None of these values has been checked against measurements.", "atoms_in_the_cell": {"Ge": 30, "Te": 51}, "shows_crystalline_order": false, "formation_energy_ev_per_atom": 0.06, "r2scan_gap_ev": 0.495, "r2scan_gap_without_tail_states_ev": 0.873, "hse06_gap_ev": 0.655, "hse06_gap_without_tail_states_ev": 1.143, "relaxation": {"converged": true, "steps": 19, "energy_change_ev": -2.25, "largest_force_left_ev_per_angstrom": 0.072}, "structure_from_the_learned_potential": {"cubic_cell_side_angstrom": 13.917, "positions_angstrom": {"Ge": [[6.896, 12.479, 6.32], [4.458, 2.125, 6.413], [6.935, 5.599, 8.913], [12.293, 4.126, 10.287], [0.418, 2.231, 7.672], [3.531, 7.656, 3.355], [2.894, 12.617, 7.12], [7.133, 2.169, 7.266], [12.557, 9.191, 8.993], [13.026, 9.699, 2.705], [7.564, 12.399, 13.767], [10.329, 3.868, 8.577], [5.608, 0.276, 9.667], [10.784, 4.208, 13.442], [4.767, 6.376, 0.127], [12.323, 9.88, 12.619], [11.224, 13.843, 11.058], [7.145, 3.821, 1.485], [0.908, 13.137, 10.868], [11.182, 13.265, 0.837], [4.932, 9.167, 6.341], [12.808, 8.798, 5.038], [11.06, 12.134, 6.59], [10.5, 0.735, 6.73], [3.162, 3.315, 2.984], [9.701, 7.26, 10.79], [6.427, 8.557, 11.51], [12.18, 6.026, 2.903], [3.583, 5.747, 6.901], [4.509, 10.817, 2.162]], "Te": [[8.316, 7.792, 13.099], [6.208, 12.816, 2.047], [10.73, 10.412, 10.431], [9.712, 11.057, 0.403], [8.383, 1.055, 5.151], [2.394, 7.908, 7.548], [3.18, 1.059, 8.587], [8.915, 11.484, 7.988], [2.271, 3.75, 5.545], [8.223, 0.814, 12.695], [4.249, 13.753, 5.031], [9.302, 1.33, 9.05], [5.895, 4.154, 13.167], [0.765, 4.284, 9.32], [0.495, 8.825, 10.884], [8.592, 4.656, 10.742], [4.005, 7.674, 11.927], [5.387, 6.567, 5.158], [10.214, 11.453, 4.173], [5.671, 2.645, 3.285], [4.549, 4.577, 9.059], [8.089, 4.679, 6.743], [13.583, 10.539, 6.911], [10.212, 4.465, 3.758], [11.571, 6.878, 8.088], [11.178, 8.146, 1.695], [12.287, 2.248, 12.168], [6.314, 11.178, 11.816], [3.213, 10.315, 4.492], [13.194, 12.485, 12.923], [4.446, 13.848, 12.123], [5.71, 8.418, 1.767], [5.158, 11.692, 8.361], [2.672, 5.47, 1.499], [0.17, 6.557, 4.679], [1.212, 9.031, 1.175], [7.06, 8.215, 8.941], [1.793, 1.297, 2.013], [11.988, 2.928, 6.297], [13.116, 13.854, 8.999], [9.093, 2.023, 1.118], [2.077, 1.321, 11.975], [2.219, 10.954, 10.182], [12.674, 12.356, 3.007], [10.411, 8.061, 5.895], [13.23, 2.246, 2.682], [8.22, 5.961, 2.52], [13.192, 4.508, 0.963], [2.533, 11.352, 0.51], [7.155, 10.204, 4.965], [12.069, 6.272, 11.876]]}}, "structure_relaxed_by_dft": {"cubic_cell_side_angstrom": 13.917, "positions_angstrom": {"Ge": [[7.007, 12.328, 6.031], [4.401, 2.05, 6.077], [6.841, 5.52, 9.063], [12.235, 4.147, 10.265], [0.594, 2.102, 7.569], [3.003, 7.465, 3.517], [2.933, 12.542, 7.056], [6.816, 2.321, 7.158], [12.363, 9.622, 9.04], [13.05, 9.79, 2.664], [7.469, 12.229, 13.837], [10.312, 3.95, 8.515], [5.752, 0.299, 9.375], [10.716, 4.368, 13.519], [4.919, 6.478, 0.406], [12.592, 9.879, 12.632], [11.089, 0.14, 11.044], [7.272, 3.721, 1.455], [0.843, 13.398, 11.159], [11.236, 13.279, 0.632], [4.683, 8.833, 6.506], [13.041, 9.048, 5.06], [10.629, 12.075, 6.266], [10.49, 0.692, 6.636], [3.05, 3.123, 2.758], [9.716, 7.328, 10.739], [6.463, 8.603, 11.622], [12.273, 5.965, 3.266], [3.306, 5.504, 7.242], [4.641, 10.494, 2.445]], "Te": [[8.362, 7.718, 13.108], [5.942, 12.759, 2.044], [10.652, 10.545, 10.818], [9.766, 11.028, 0.329], [8.396, 1.391, 5.135], [2.405, 7.975, 7.713], [3.315, 1.066, 8.351], [8.842, 11.497, 7.976], [2.173, 3.677, 5.426], [7.999, 0.747, 12.874], [3.843, 13.702, 4.774], [9.536, 1.333, 9.055], [6.02, 4.34, 13.21], [0.674, 4.307, 9.145], [0.53, 9.338, 10.642], [8.769, 4.591, 10.657], [4.075, 7.736, 12.175], [4.918, 6.324, 5.232], [9.705, 11.337, 3.881], [5.589, 2.482, 3.035], [4.513, 4.499, 9.481], [7.73, 4.803, 6.735], [13.201, 11.089, 6.858], [10.258, 4.106, 4.026], [11.824, 7.21, 8.035], [11.238, 8.053, 1.886], [12.257, 2.379, 12.254], [6.616, 11.309, 11.499], [3.156, 10.248, 4.635], [13.537, 12.397, 13.285], [4.43, 13.605, 11.805], [6.032, 8.242, 2.244], [5.325, 11.717, 8.157], [2.672, 5.396, 1.374], [0.534, 6.772, 4.924], [1.095, 8.987, 1.055], [6.894, 8.137, 9.04], [1.625, 1.258, 1.506], [12.298, 2.411, 5.906], [13.127, 13.858, 9.187], [9.204, 1.918, 1.172], [2.278, 1.526, 11.807], [2.602, 11.507, 10.728], [12.591, 12.392, 2.866], [10.677, 8.109, 5.716], [13.29, 2.296, 2.635], [8.55, 5.757, 2.449], [13.065, 4.641, 1.033], [2.797, 11.106, 0.74], [7.367, 9.907, 4.832], [12.105, 6.347, 11.871]]}}, "run_times": ["a learned potential's quench at 0.5 K/ps in LAMMPS, 4 melts to a run, 4 runs (400 atoms): 4,733 to 5,706 s each on 4 vCPUs (AMD EPYC).", "a learned potential's quench of 6 small cells in LAMMPS (81 atoms): 186 s on 4 vCPUs (AMD EPYC).", "r²SCAN-D3 relaxation, 6 runs (81 atoms): 121 to 248 s each on 16 vCPUs (AMD EPYC).", "r²SCAN-D3 single point, 6 runs (81 atoms): 9 to 16 s each on 16 vCPUs (AMD EPYC, Intel Xeon).", "HSE06 single point, 6 runs (81 atoms): 30 to 59 s each on 16 vCPUs (AMD EPYC, Intel Xeon)."]}